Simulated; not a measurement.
{"series": "Tensile strength of grain boundaries of Ni (fcc) with Sn", "what_changes": "the boundary, and with it the coverage", "about": "These values are gathered from the members' own records, and the series may have further members that aren't given here. A pair of members is compared in the methods that have both. The methods disagree on it if two put it in opposite orders, each by more than any stated margin, and it's otherwise too close to tell if one is within that margin. Signs are counted likewise. A percentage is null where the mean size is within the margin. Agreement between methods doesn't show that they're right.", "quantities": [{"quantity": "the ideal tensile strength, in GPa", "methods_and_checks": ["Plane-wave PAW DFT in VASP 6.6.1 (our patched build, which its runs name), at 0 K, without vibrations or spin–orbit coupling. A periodic bicrystal is stretched along its boundaries' normal, with its width held at the bulk's and no shear strain, and its atoms are relaxed at each step. The strength is the highest normal stress on that path. r²SCAN, PBEsol and RPBE each have a path of their own, on their own lattice and with their own random shaking. The cell is too small for a crack or a dislocation to start locally, so this is an ideal strength, far above a real one. In our tests, other shaking and a finer k-mesh changed 15 strengths of six boundaries by a median 2%, but one by over 10% (Cu with Bi), and moved Cu's stresses before the peak by up to 9% of its strength, and Al's by about 5%. Merely rerunning an Ir boundary that rearranges changed its strength by up to 12%. Doubling the cell's narrow side lowered the strength of Mo's Σ5 (310) by 11%, and made the Σ3 (111) of Mo and W give way sooner too, but didn't change that of NiAl's Σ5 (310). A second code, our DFT code, with the unstretched cell's height and shear relaxed, gave seven r²SCAN strengths from 5% lower to 0.5% higher. This sort passed its lab check, of the sign of a guest's effect in metals, but with no margin. By the median of two or three boundaries, r²SCAN had the right sign for 36 of 37 pairs of guest and metal that mechanical tests find embrittled, and for 4 of 6 that they find strengthened. Three of those six changes are within 2% of zero, and it wrongly has Th weaken Ir by about 30%. Two more pairs had too few values. Most of the measurements are loose, and the strengths' sizes are unchecked."], "members": [{"member": "Σ5 (210)[001] symmetric tilt boundary, at 7.4 atoms per nm²"}, {"member": "Σ5 (310)[001] symmetric tilt boundary, at 5.2 atoms per nm²"}]}, {"quantity": "its change from that of the clean boundary, in per cent", "methods_and_checks": ["Plane-wave PAW DFT in VASP 6.6.1 (our patched build, which its runs name), at 0 K, without vibrations or spin–orbit coupling. A periodic bicrystal is stretched along its boundaries' normal, with its width held at the bulk's and no shear strain, and its atoms are relaxed at each step. The strength is the highest normal stress on that path. r²SCAN, PBEsol and RPBE each have a path of their own, on their own lattice and with their own random shaking. The cell is too small for a crack or a dislocation to start locally, so this is an ideal strength, far above a real one. In our tests, other shaking and a finer k-mesh changed 15 strengths of six boundaries by a median 2%, but one by over 10% (Cu with Bi), and moved Cu's stresses before the peak by up to 9% of its strength, and Al's by about 5%. Merely rerunning an Ir boundary that rearranges changed its strength by up to 12%. Doubling the cell's narrow side lowered the strength of Mo's Σ5 (310) by 11%, and made the Σ3 (111) of Mo and W give way sooner too, but didn't change that of NiAl's Σ5 (310). A second code, our DFT code, with the unstretched cell's height and shear relaxed, gave seven r²SCAN strengths from 5% lower to 0.5% higher. This sort passed its lab check, of the sign of a guest's effect in metals, but with no margin. By the median of two or three boundaries, r²SCAN had the right sign for 36 of 37 pairs of guest and metal that mechanical tests find embrittled, and for 4 of 6 that they find strengthened. Three of those six changes are within 2% of zero, and it wrongly has Th weaken Ir by about 30%. Two more pairs had too few values. Most of the measurements are loose, and the strengths' sizes are unchecked."], "members": [{"member": "Σ5 (210)[001] symmetric tilt boundary, at 7.4 atoms per nm²"}, {"member": "Σ5 (310)[001] symmetric tilt boundary, at 5.2 atoms per nm²"}]}]}